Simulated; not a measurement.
{"formula": "Fr2EuH4", "space_group": "I4/mmm", "property": "effective masses", "method": {"name": "r²SCAN+rVV10 without spin–orbit coupling or phonons, as the bare bands' conductivity masses, averaged over each edge's carriers at 300 K", "program": "The DFT code and BoltzTraP2 26.3.1"}, "notes": ["A carrier's mass is the harmonic mean over directions.", "The distance to the next band is the least at one k-point, among the states within 0.1 eV of the edge.", "The moments are held in their order, which a real crystal may have lost at 300 K. Another order, even of nearly the same energy, can halve or double a heavy mass.", "Values are capped at 50 mₑ. A heavier mass is only rough, and the interpolation's noise can make it far too light.", "r²SCAN+rVV10 puts europium's filled 4f states too high, so the holes here may be theirs where a real crystal's aren't.", "The remaining notes are on the crystal's structure and ground state.", "Nearly all the compounds of Fr from which the hull is built are copies of like elements' compounds, so a missing competing phase is likelier than usual.", "r²SCAN can make the volume of a compound of divalent Eu 5% too small.", "r²SCAN puts europium's filled 4f states too high, so the real gap may be much wider than r²SCAN's.", "The ground state's two gaps alone don't show whether spin–orbit coupling has inverted the bands.", "With spin–orbit coupling a gap in r²SCAN+rVV10 is usually too narrow, unless the bands are inverted, so it needn't be nearer the real one than the gap without.", "r²SCAN+rVV10 can choose the wrong magnetic order, or give one to a crystal that really has none."], "caution": "Some of these results are doubtful; see the notes after them.", "structure": {"cell": {"a": 4.732, "c": 15.841}, "sites": [["Fr", "4e", 0, 0, 0.35], ["Eu", "2a", 0, 0, 0], ["H", "4c", 0, 0.5, 0], ["H", "4e", 0, 0, 0.1519]], "relaxed_in": "r²SCAN+rVV10", "starting_structure": "a guess, made by putting other elements into another crystal's structure, with its cell estimated from like compounds, by learned potentials and a fit to DFT's volumes"}, "values": {"electron_mass_mₑ": 0.57, "electron_masses_by_direction_mₑ": {"in the ab plane": 0.38, "along c": "over 50"}, "electron_density_of_states_mass_mₑ": 2.3, "effective_density_of_conduction_states_at_300_K_per_cm3": 8.7e+19, "distance_to_the_next_conduction_band_of_its_spin_eV": 0.0, "hole_mass_mₑ": "over 50", "hole_masses_by_direction_mₑ": {"in the ab plane": "over 50", "along c": "over 50"}, "hole_density_of_states_mass_mₑ": 23, "effective_density_of_valence_states_at_300_K_per_cm3": 2.8e+21, "distance_to_the_next_valence_band_of_its_spin_eV": 0.0}, "ground_state": {"method": "r²SCAN+rVV10", "program": "dft", "energy_above_hull_meV_per_atom": 46, "magnetic_order": "antiferromagnetic"}, "notes_on_the_results": {"notes": ["Spin–orbit coupling, which is left out, takes much of r²SCAN+rVV10's gap, so the real masses may be far from these, and even several times lighter.", "Electrons: 0.38 mₑ in the ab plane and 240 along c, with a harmonic mean of 0.57. Their density-of-states mass, with all bands and valleys, is 2.29 mₑ. Two bands of one spin meet at the edge, to within 5 meV.", "Holes: 54 mₑ in the ab plane and 210 along c, with a harmonic mean of 72. Their density-of-states mass, with all bands and valleys, is 23.0 mₑ. At the edge's own wavevector, the next band of its spin lies 0.08 eV lower. Among the states within 0.1 eV of the edge, that vertical distance falls to zero.", "The gap of these bands, 0.19 eV, is well under HSE06's, 1.84, so their edges may be other states than the real ones, or have other shapes.", "The magnetic cell is twice as large as the crystal's primitive cell. That folds the bands, so the next band can be the same one, brought from another wavevector."], "on_the_method": {"known_error": "We have no test on magnets or on bands as narrow as its holes', whose masses depend strongly on the functional, and whose real carriers often hop as small polarons."}}, "run_times": {"this_property": ["r²SCAN+rVV10 single point with band energies, 7 runs (14 atoms, 128 k-points, spin-polarised): from 14 s (bands at 1 k-point) to 1.9 min (bands at 320 k-points) on 16 vCPUs, summing to 7.8 min.", "BoltzTraP2, band interpolation and Boltzmann transport (14 atoms, 18 bands, 575 irreducible k-points): 14 s on 4 vCPUs (AMD EPYC).", "Together these used 2.1 vCPU-hours."]}}